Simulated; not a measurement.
{"formula": "HfSnTe3", "space_group": "Pnma", "property": "effective masses", "method": {"name": "r²SCAN+rVV10 without spin–orbit coupling or phonons, as the bare bands' conductivity masses, averaged over each edge's carriers at 300 K", "program": "The DFT code and BoltzTraP2 26.3.1", "known_error": "In our tests against HSE06 with spin–orbit coupling, r²SCAN's mean masses were 8% off for the electrons of 12 semiconductors and 13% off for the holes of nine, which were mostly too light."}, "notes": ["A carrier's mass is the harmonic mean over directions.", "The distance to the next band is the least at one k-point, among the states within 0.1 eV of the edge.", "Spin–orbit coupling on its heavy atoms can change the masses markedly.", "Coordinates of k are in the reciprocal axes of the conventional cell.", "The remaining notes are on the crystal's structure and ground state.", "The ground state's band edges weren't searched for again with spin–orbit coupling, so its gap with that may be too wide. The ground state's two gaps alone don't show whether spin–orbit coupling has inverted the bands.", "With spin–orbit coupling a gap in r²SCAN+rVV10 is usually too narrow, unless the bands are inverted, so it needn't be nearer the real one than the gap without."], "caution": "The crystal's structure or ground state is in some doubt; see the notes after the results.", "values": {"electron_mass_mₑ": 0.47, "electron_masses_by_direction_mₑ": {"along b": 0.16, "along a": 9.4, "along c": 18}, "electron_density_of_states_mass_mₑ": 2.3, "effective_density_of_conduction_states_at_300_K_per_cm3": 8.8e+19, "conduction_bottom_at": "zone-boundary point k = (0, 0, 0.5)", "distance_to_the_next_conduction_band_eV": 0.0, "hole_mass_mₑ": 0.98, "hole_masses_by_direction_mₑ": {"along b": 0.62, "along a": 0.84, "along c": 4.0}, "hole_density_of_states_mass_mₑ": 1.4, "effective_density_of_valence_states_at_300_K_per_cm3": 4.4e+19, "valence_top_at": "Γ", "distance_to_the_next_valence_band_eV": 0.0}, "structure": {"cell": {"a": 10.365, "b": 4.081, "c": 15.514}, "sites": [["Hf", "4c", 0.1568, 0.25, 0.0483], ["Sn", "4c", 0.0562, 0.25, 0.6613], ["Te", "4c", 0.0173, 0.25, 0.8877], ["Te", "4c", 0.1706, 0.25, 0.4841], ["Te", "4c", 0.2624, 0.25, 0.2197]], "relaxed_in": "r²SCAN+rVV10", "starting_structure": "a guess, made by putting other elements into another crystal's structure, and relaxing or resizing it with learned potentials"}, "ground_state": {"method": "r²SCAN+rVV10", "program": "dft", "energy_above_hull_meV_per_atom": 21, "magnetic_order": "none"}, "notes_on_the_results": {"notes": ["Two bands meet at the conduction bottom, to within 5 meV.", "The remaining notes are on the crystal's structure and ground state.", "In r²SCAN+rVV10, a gap as narrow as this crystal's is often half the real one, or less."]}, "run_times": {"this_property": ["r²SCAN+rVV10 single point with band energies, 6 runs (20 atoms, 32 k-points): from 23 s (bands at 24 k-points) to 2.4 min (bands at 320 k-points) on 16 vCPUs (Intel Xeon), summing to 7.7 min.", "r²SCAN+rVV10 single point with band energies (20 atoms, 32 k-points, bands at 1 k-point): 49 s on 4 vCPUs (Intel Xeon).", "BoltzTraP2, band interpolation and Boltzmann transport (20 atoms, 9 bands, 508 irreducible k-points): 7 s on 4 vCPUs (AMD EPYC).", "Together these used 2.1 vCPU-hours."]}}